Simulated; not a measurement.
{"formula": "LaHfRh2", "space_group": "Cmcm", "property": "plasma frequency and Fermi velocity", "method": {"name": "r²SCAN", "program": "The DFT code and BoltzTraP2 26.3.1", "known_error": "In our tests on 28 metals, its plasma frequencies missed the measured ones by 13% in the median and were mostly too high, most of all in the magnets Fe and FeSn, at 1.7 and 2.6 times the measured."}, "notes": ["BoltzTraP2 interpolated the bands from 600 irreducible k-points. The sums over the Fermi surface are at 300 K, without spin–orbit coupling. The plasma frequency is Drude's, unscreened. All electrons are taken to have one mean free path λ, which isn't calculated. Correlations that make electrons heavier are left out."], "structure": {"cell": {"a": 3.506, "b": 20.833, "c": 4.508}, "sites": [["La", "4c", 0, 0.1841, 0.25], ["Hf", "4c", 0, 0.9457, 0.25], ["Rh", "4c", 0, 0.3476, 0.25], ["Rh", "4c", 0, 0.5486, 0.25]], "relaxed_in": "r²SCAN", "starting_structure": "a guess, made by putting other elements into another crystal's structure, and relaxing or resizing it with learned potentials"}, "values": {"plasma_frequency_eV": 4.03, "rms_fermi_velocity_1e5_m_per_s": 4.69, "resistivity_times_mean_free_path_1e-16_ohm_m2": 15.1, "lowest_plasma_frequency_eV": 2.25, "highest_plasma_frequency_eV": 5.0, "resistivity_times_mean_free_path_along_best_axis_1e-16_ohm_m2": 10.6, "resistivity_times_mean_free_path_along_worst_axis_1e-16_ohm_m2": 41.7}, "ground_state": {"method": "r²SCAN", "program": "dft", "energy_above_hull_meV_per_atom": 50, "magnetic_order": "none"}, "notes_on_the_results": {"notes": ["The plasma frequency is 5.00 eV along a, 4.32 along c and 2.25 along b, with a root mean square of 4.03. On their own k-mesh, these sums have 0.58 states per eV and atom at the Fermi level.", "The resistivity times λ is 10.6 × 10⁻¹⁶ Ω m² along a, 12.4 along c and 41.7 along b, with a harmonic mean of 15.1."]}, "run_times": {"this_property": ["r²SCAN single point with band energies (8 atoms, 384 k-points, bands at 96 k-points): 58 s on 4 vCPUs (Intel Xeon).", "r²SCAN single point with band energies, 4 runs (8 atoms, 384 k-points): from 9 s (bands at 239 k-points) to 29 s (bands at 320 k-points) on 16 vCPUs (Intel Xeon), summing to 72 s.", "BoltzTraP2, band interpolation and Boltzmann transport, 3 runs (8 atoms, 7 bands): from 4 s (96 irreducible k-points) to 4 s (600 irreducible k-points) on 4 vCPUs (Intel Xeon), summing to 12 s.", "Together these used 24 vCPU-minutes."]}}